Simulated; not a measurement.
{"formula": "Pd8Sb2S", "space_group": "C2/m", "property": "plasma frequency and Fermi velocity", "method": {"name": "r²SCAN", "program": "The DFT code and BoltzTraP2 26.3.1", "known_error": "In our tests on 28 metals, its plasma frequencies missed the measured ones by 13% in the median and were mostly too high, most of all in the magnets Fe and FeSn, at 1.7 and 2.6 times the measured."}, "notes": ["BoltzTraP2 interpolated the bands from 947 irreducible k-points. The sums over the Fermi surface are at 300 K, without spin–orbit coupling. The plasma frequency is Drude's, unscreened. All electrons are taken to have one mean free path λ, which isn't calculated. Correlations that make electrons heavier are left out."], "caution": "The crystal's structure or ground state is in some doubt; see the notes after the results.", "values": {"plasma_frequency_eV": 3.63, "rms_fermi_velocity_1e5_m_per_s": 4.87, "resistivity_times_mean_free_path_1e-16_ohm_m2": 19.1, "lowest_plasma_frequency_eV": 2.54, "highest_plasma_frequency_eV": 4.34, "resistivity_times_mean_free_path_along_best_axis_1e-16_ohm_m2": 14.4, "resistivity_times_mean_free_path_along_worst_axis_1e-16_ohm_m2": 35.7}, "structure": {"cell": {"a": 14.618, "b": 4.428, "c": 5.929, "beta": 110.95}, "sites": [["Pd", "4i", 0.1037, 0, 0.4087], ["Pd", "4i", 0.1517, 0, 0.9342], ["Pd", "4i", 0.3022, 0, 0.7404], ["Pd", "4i", 0.4851, 0, 0.2228], ["Sb", "4i", 0.3239, 0, 0.3176], ["S", "2a", 0, 0, 0]], "relaxed_in": "r²SCAN", "starting_structure": "a guess, made by putting other elements into a known structure and scaling its cell"}, "ground_state": {"method": "r²SCAN", "program": "dft", "energy_above_hull_meV_per_atom": 72, "magnetic_order": "none"}, "notes_on_the_results": {"notes": ["The plasma frequency is 4.34 eV along b, 3.77 along c and 2.54 normal to the bc plane, with a root mean square of 3.63. On their own k-mesh, these sums have 0.35 states per eV and atom at the Fermi level.", "The resistivity times λ is 14.4 × 10⁻¹⁶ Ω m² along b, 16.7 along c and 35.7 normal to the bc plane, with a harmonic mean of 19.1.", "The remaining notes are on the crystal's structure and ground state.", "The crystal's relaxation moved far from the starting structure."]}, "run_times": {"this_property": ["r²SCAN single point with band energies, 5 runs (11 atoms, 243 k-points): from 14 s (bands at 124 k-points) to 31 s (bands at 947 k-points) on 16 vCPUs (AMD EPYC), summing to 1.7 min.", "BoltzTraP2, band interpolation and Boltzmann transport, 3 runs (11 atoms, 6 bands): from 4 s (124 irreducible k-points) to 7 s (947 irreducible k-points) on 4 vCPUs (AMD EPYC), summing to 16 s.", "Together these used 28 vCPU-minutes."]}}